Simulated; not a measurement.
{"property": "wetting of a surface by a metal: the energies of its first pseudomorphic layers", "metal": "Zn", "substrate": "Cu(100)", "series": ["Whole layers on Cu(100), by the metal", "Whole layers of Zn, by the substrate"], "slab": "The slab was cut from the bulk crystal, and its lowest 2 atoms are held. Its cell has 9 atoms.", "method": "Plane-wave PAW DFT, with a dipole correction, a 19×19 k-mesh and 0.15 eV of Gaussian smearing, from which the energies are extrapolated to none. r²SCAN+rVV10 (cutoff 450 eV) chose the structures. PBEsol (420 eV), rev-vdW-DF2 (420 eV) and RPBE (420 eV) relaxed those again wherever they give a value, with no wider search. Each of these has its own lattice constant. In the DFT code each final energy had a search for lower electronic states with collinear spins, which doesn't try every magnetic order. There is no spin–orbit, zero-point or thermal term, and no vibrations were calculated. The free atom is in each method's lowest state, which needn't be the real atom's.", "search": "Each layer has one atom in the face's smallest cell. It was relaxed from each deep hollow of the best stack so far. Each method then relaxed the best again from a shifted start with no symmetry, while the other places may be saddles. The buried layer began as the first, with its atom and the substrate's top one swapped. The face's smallest cell allows nothing with a longer period, such as a slightly denser or looser layer, a dislocation, a ripple, or an alloy or antiferromagnetic order within a layer, any of which could lie lower. The clean face is unreconstructed too, which favours wetting where the real one reconstructs.", "definitions": "A layer's energy is the best stack's with it less the best without it, for each atom, over the unstrained bulk metal. If the first is negative, a whole layer is lower than large islands on this bare surface, so the metal wets it in equilibrium. If it's positive, this pseudomorphic layer alone doesn't wet.", "known_errors": "This method missed our own mark against measurements. In r²SCAN+rVV10 the first layer's sign gave the observed growth in 29 of 35 pairs, and wrongly said 'wets' in 1 and 'does not wet' in 5, while guessing that metals alone are wetted gets 29. Most of the latter misses are cobalt's. Real growth needn't be in equilibrium, and no nitride or carbide was among those pairs. On twelve of their own faces, metals' layers, which should be zero, were within 0.04 eV of it (about 1% of their cohesive energies). The smallest cell can hold a layer that isn't stable. Growing a stack layer by layer can miss a lower one. ", "layers'_energies_over_the_bulk_metal_eV": {"layer 1": {"r²SCAN+rVV10": -0.37, "PBEsol": -0.36, "rev-vdW-DF2": -0.33, "RPBE": -0.28}, "layer 2": {"r²SCAN+rVV10": 0.04, "PBEsol": 0.04, "rev-vdW-DF2": 0.04, "RPBE": 0.04}, "layer 3": {"r²SCAN+rVV10": 0.1, "PBEsol": 0.09, "rev-vdW-DF2": 0.07, "RPBE": 0.07}}, "agreement_on_the_sign": {"layer 1": "all 4 methods agree", "layer 2": "too close to tell, as a value is within 0.04 eV of zero", "layer 3": "all 4 methods agree"}, "first_layer's_change_of_the_surface_energy_J_per_m2": {"r²SCAN+rVV10": -0.93, "PBEsol": -0.9, "rev-vdW-DF2": -0.8, "RPBE": -0.66}, "first_layer's_binding_against_free_atoms_eV": {"r²SCAN+rVV10": 2.06, "PBEsol": 1.94, "rev-vdW-DF2": 1.43, "RPBE": 1.02}, "first_layer_buried_under_the_substrate's_top_layer_over_lying_on_it_eV": {"r²SCAN+rVV10": 0.22, "PBEsol": 0.21, "rev-vdW-DF2": 0.21, "RPBE": 0.17}, "free_atom's_unpaired_electrons": {"r²SCAN+rVV10": 0.0, "PBEsol": 0.0, "rev-vdW-DF2": 0.0, "RPBE": 0.0}, "bulk_metal_cohesive_energy_eV": {"r²SCAN+rVV10": 1.69, "PBEsol": 1.58, "rev-vdW-DF2": 1.1, "RPBE": 0.74}, "in_r²SCAN+rVV10": {"surface_cell_ang": [[2.518, 0.0], [0.0, 2.518]], "bulk_metal": "hcp, with a = 2.594 Å and c = 4.880 Å", "principal_strains_of_the_layers_percent": {"against fcc (100) at the same volume per atom": [-7.4, -7.4]}, "clean_slab": {"work_function_eV": 4.64}, "with 1 layer": {"neighbours_beneath_from_the_first_layer_up": ["4 Cu at 2.59 Å, and straight above Cu at a depth of 3.67 Å"], "bader_charges_from_the_first_layer_up_e": [0.06], "Hirshfeld_moments_from_the_first_layer_up_muB": [0.0], "work_function_eV": 4.53, "atoms_ang": ["Cu 0.000 0.000 2.000", "Cu 1.259 1.259 3.780", "Cu 0.000 0.000 5.567", "Cu 1.259 1.259 7.353", "Cu 0.000 0.000 9.136", "Cu 1.259 1.259 10.919", "Cu 0.000 0.000 12.700", "Cu 1.259 1.259 14.481", "Cu 0.000 0.000 16.267", "Zn 1.259 1.259 18.148"]}, "with 2 layers": {"neighbours_beneath_from_the_first_layer_up": ["4 Cu at 2.58 Å, and straight above Cu at a depth of 3.66 Å", "4 Zn at 2.78 Å, and straight above Cu at a depth of 4.01 Å"], "bader_charges_from_the_first_layer_up_e": [0.06, 0.0], "Hirshfeld_moments_from_the_first_layer_up_muB": [0.0, 0.0], "work_function_eV": 4.52, "atoms_ang": ["Cu 0.000 0.000 2.000", "Cu 1.259 1.259 3.780", "Cu 0.000 0.000 5.570", "Cu 1.259 1.259 7.356", "Cu 0.000 0.000 9.139", "Cu 1.259 1.259 10.922", "Cu 0.000 0.000 12.702", "Cu 1.259 1.259 14.482", "Cu 0.000 0.000 16.277", "Zn 1.259 1.259 18.145", "Zn 2.518 2.518 20.284"]}, "with 3 layers": {"neighbours_beneath_from_the_first_layer_up": ["4 Cu at 2.58 Å, and straight above Cu at a depth of 3.66 Å", "4 Zn at 2.74 Å, and straight above Cu at a depth of 3.95 Å", "4 Zn at 2.82 Å, and straight above Zn at a depth of 4.27 Å"], "bader_charges_from_the_first_layer_up_e": [0.07, -0.03, 0.01], "Hirshfeld_moments_from_the_first_layer_up_muB": [0.0, 0.0, 0.0], "work_function_eV": 4.54, "atoms_ang": ["Cu 0.000 0.000 2.000", "Cu 1.259 1.259 3.780", "Cu 0.001 0.001 5.567", "Cu 1.261 1.261 7.351", "Cu 0.003 0.003 9.132", "Cu 1.262 1.262 10.912", "Cu 0.004 0.004 12.691", "Cu 1.264 1.264 14.470", "Cu 0.006 0.006 16.269", "Zn 1.266 1.266 18.132", "Zn 2.526 2.526 20.218", "Zn 3.786 3.786 22.400"]}, "with the buried layer": {"top_atoms_ang": ["Cu 0.000 0.000 12.695", "Cu 1.259 1.259 14.491", "Zn 0.000 0.000 16.355", "Cu 1.259 1.259 18.165"]}}, "run_times": ["r²SCAN+rVV10 relaxation of a bulk metal in the DFT code, 2 runs (1 to 2 atoms): 8 to 10 s each on 8 vCPUs (AMD EPYC).", "r²SCAN+rVV10 relaxation of a clean slab (9 atoms): 85 s on 16 vCPUs (AMD EPYC).", "r²SCAN+rVV10 relaxation of whole layers, with the search for lower states, in the DFT code, 4 runs (10 to 12 atoms): 159 to 222 s each on 8 vCPUs (AMD EPYC).", "r²SCAN+rVV10 relaxation of whole layers from a shifted start, with no symmetry, in the DFT code, 8 runs (10 to 12 atoms): 62 to 179 s each on 8 vCPUs (AMD EPYC).", "PBEsol relaxation of a bulk metal in the DFT code, 2 runs (1 to 2 atoms): 7 to 8 s each on 8 vCPUs (AMD EPYC).", "PBEsol relaxation of a clean slab (9 atoms): 9 s on 16 vCPUs (AMD EPYC).", "PBEsol relaxation of whole layers, with the search for lower states, in the DFT code, 4 runs (10 to 12 atoms): 47 to 99 s each on 8 vCPUs (AMD EPYC).", "PBEsol relaxation of whole layers from a shifted start, with no symmetry, in the DFT code, 4 runs (10 to 12 atoms): 46 to 113 s each on 8 vCPUs (AMD EPYC).", "rev-vdW-DF2 relaxation of a bulk metal in the DFT code, 2 runs (1 to 2 atoms): 8 to 12 s each on 8 vCPUs (AMD EPYC).", "rev-vdW-DF2 relaxation of a clean slab (9 atoms): 8 s on 16 vCPUs (AMD EPYC).", "rev-vdW-DF2 relaxation of whole layers, with the search for lower states, in the DFT code, 4 runs (10 to 12 atoms): 82 to 122 s each on 8 vCPUs (AMD EPYC).", "rev-vdW-DF2 relaxation of whole layers from a shifted start, with no symmetry, in the DFT code, 4 runs (10 to 12 atoms): 45 to 90 s each on 8 vCPUs (AMD EPYC).", "RPBE relaxation of a bulk metal in the DFT code, 2 runs (1 to 2 atoms): 6 to 8 s each on 8 vCPUs (AMD EPYC).", "RPBE relaxation of a clean slab (9 atoms): 9 s on 16 vCPUs (AMD EPYC).", "RPBE relaxation of whole layers, with the search for lower states, in the DFT code, 4 runs (10 to 12 atoms): 75 to 105 s each on 8 vCPUs (AMD EPYC).", "RPBE relaxation of whole layers from a shifted start, with no symmetry, in the DFT code, 4 runs (10 to 12 atoms): 45 to 121 s each on 8 vCPUs (AMD EPYC).", "r²SCAN+rVV10 single point of a clean slab, with the search for lower states, in the DFT code (9 atoms): 59 s on 16 vCPUs (AMD EPYC).", "r²SCAN+rVV10 states of a free atom in the DFT code (1 atoms): 23 s on 8 vCPUs (AMD EPYC).", "PBEsol single point of a clean slab, with the search for lower states, in the DFT code (9 atoms): 33 s on 16 vCPUs (AMD EPYC).", "PBEsol states of a free atom in the DFT code (1 atoms): 11 s on 8 vCPUs (AMD EPYC).", "rev-vdW-DF2 single point of a clean slab, with the search for lower states, in the DFT code (9 atoms): 34 s on 16 vCPUs (AMD EPYC).", "rev-vdW-DF2 states of a free atom in the DFT code (1 atoms): 14 s on 8 vCPUs (AMD EPYC).", "RPBE single point of a clean slab, with the search for lower states, in the DFT code (9 atoms): 40 s on 16 vCPUs (AMD EPYC).", "RPBE states of a free atom in the DFT code (1 atoms): 7 s on 8 vCPUs (AMD EPYC)."]}